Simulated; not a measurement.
{"material": "amorphous Si₈₅Y₁₀Ta₅ oxynitride with 21% N", "family": "silicate, aluminate and oxynitride glasses", "design": {"Al": 0, "Mg": 0, "Sr": 0, "La": 0, "Y": 10, "Sc": 0, "Ta": 5, "Ti": 0, "nitrogen": 21}, "nominal_atomic_percent": {"Si": 30.5, "Y": 3.59, "Ta": 1.79, "O": 50.66, "N": 13.47}, "method": "One small cell of this glass, which a learned potential quenched from the melt. r²SCAN in the DFT code relaxed the atoms without spin, in a cell whose volume the potential had set, and HSE06 was run on the result. A gap lies between a cell's highest filled and lowest empty levels at Γ, so tail and defect states count. The formation energy is from the elements' crystals and O₂ and N₂ molecules, with no correction. The quench is many orders of magnitude faster than any real melt's, and the glass has no hydrogen or pores, so a deposited film may be denser or lighter. This composition may crystallise, unmix or lose nitrogen when it is really melted.", "check_against_measurements": "None of these values has been checked against measurements.", "atoms_in_the_cell": {"N": 11, "O": 41, "Si": 26, "Ta": 1, "Y": 2}, "shows_crystalline_order": false, "formation_energy_ev_per_atom": -2.51, "r2scan_gap_ev": 2.997, "hse06_gap_ev": 3.99, "relaxation": {"converged": true, "steps": 8, "energy_change_ev": -0.144, "largest_force_left_ev_per_angstrom": 0.05}, "structure_from_the_learned_potential": {"cubic_cell_side_angstrom": 10.338, "positions_angstrom": {"N": [[6.597, 7.447, 10.26], [8.394, 9.866, 7.609], [4.831, 1.936, 5.879], [2.723, 7.887, 4.651], [3.464, 4.28, 7.127], [4.583, 3.232, 1.745], [5.827, 4.563, 5.582], [4.033, 5.556, 3.529], [10.029, 1.977, 3.788], [6.95, 3.117, 7.677], [2.433, 2.669, 10.018]], "O": [[2.34, 7.545, 7.415], [1.282, 5.512, 4.025], [7.156, 1.137, 9.603], [8.146, 5.806, 8.681], [4.851, 8.396, 1.997], [2.638, 9.811, 1.3], [6.277, 10.029, 6.043], [3.841, 9.519, 6.448], [3.827, 7.948, 9.949], [3.48, 0.126, 9.305], [6.831, 7.748, 7.449], [2.644, 1.823, 7.537], [8.0, 8.04, 2.37], [4.498, 10.155, 4.023], [9.909, 1.711, 6.473], [8.129, 8.562, 5.15], [7.566, 2.497, 2.367], [4.649, 5.898, 0.766], [9.302, 6.956, 0.303], [1.826, 0.095, 3.762], [10.144, 7.369, 8.106], [2.047, 2.269, 2.424], [9.723, 4.151, 5.338], [9.501, 4.363, 2.725], [9.808, 0.891, 8.942], [0.72, 9.664, 7.075], [8.458, 9.42, 0.126], [6.521, 6.79, 4.177], [2.6, 4.613, 1.296], [7.637, 2.447, 5.186], [4.47, 6.784, 6.239], [9.202, 6.499, 4.149], [6.717, 3.536, 0.134], [9.806, 2.422, 0.991], [0.493, 5.138, 9.275], [2.21, 2.453, 5.077], [1.421, 8.836, 9.507], [5.416, 5.733, 8.329], [4.852, 2.291, 9.147], [6.355, 4.708, 2.722], [2.374, 7.375, 2.321]], "Si": [[6.752, 6.67, 8.675], [2.928, 2.935, 1.281], [3.374, 7.975, 6.186], [7.385, 8.988, 6.543], [9.215, 2.761, 2.43], [10.035, 5.137, 4.055], [1.061, 8.363, 8.004], [3.298, 2.728, 6.313], [3.379, 1.695, 8.989], [8.071, 7.95, 0.741], [9.846, 0.36, 7.328], [6.339, 3.373, 1.718], [6.457, 2.573, 9.127], [6.352, 2.937, 6.145], [9.633, 6.267, 9.196], [2.541, 6.497, 3.686], [4.808, 5.281, 6.79], [5.029, 7.516, 0.673], [4.826, 0.208, 5.582], [2.844, 9.267, 10.15], [1.445, 1.675, 3.819], [9.262, 2.574, 5.229], [4.105, 4.92, 1.961], [7.956, 7.493, 3.919], [5.692, 5.401, 4.087], [8.31, 0.103, 9.247]], "Ta": [[3.143, 9.138, 3.048]], "Y": [[2.966, 5.201, 9.234], [0.228, 2.913, 9.531]]}}, "structure_relaxed_by_dft": {"cubic_cell_side_angstrom": 10.338, "positions_angstrom": {"N": [[6.612, 7.399, 10.293], [8.365, 9.871, 7.609], [4.84, 1.944, 5.905], [2.8, 7.875, 4.635], [3.501, 4.281, 7.12], [4.57, 3.216, 1.708], [5.841, 4.563, 5.571], [4.026, 5.565, 3.504], [10.027, 1.967, 3.786], [6.982, 3.053, 7.675], [2.392, 2.708, 9.993]], "O": [[2.323, 7.586, 7.375], [1.284, 5.515, 4.009], [7.095, 1.111, 9.621], [8.183, 5.817, 8.68], [4.856, 8.331, 2.05], [2.73, 9.851, 1.29], [6.289, 10.028, 6.037], [3.865, 9.534, 6.475], [3.904, 8.023, 9.943], [3.467, 0.159, 9.258], [6.834, 7.745, 7.478], [2.611, 1.853, 7.516], [8.0, 8.037, 2.386], [4.494, 10.164, 4.046], [9.899, 1.718, 6.485], [8.126, 8.528, 5.168], [7.565, 2.49, 2.356], [4.582, 5.897, 0.722], [9.319, 6.954, 0.33], [1.829, 0.081, 3.761], [10.148, 7.409, 8.137], [2.024, 2.25, 2.412], [9.744, 4.142, 5.347], [9.497, 4.343, 2.737], [9.759, 0.892, 8.953], [0.713, 9.699, 7.106], [8.436, 9.392, 0.114], [6.503, 6.79, 4.152], [2.59, 4.602, 1.325], [7.645, 2.465, 5.167], [4.496, 6.801, 6.285], [9.188, 6.475, 4.155], [6.721, 3.523, 0.125], [9.799, 2.436, 0.984], [0.49, 5.146, 9.284], [2.216, 2.46, 5.049], [1.46, 8.823, 9.52], [5.464, 5.685, 8.33], [4.816, 2.349, 9.13], [6.295, 4.706, 2.673], [2.334, 7.412, 2.316]], "Si": [[6.772, 6.654, 8.694], [2.891, 2.938, 1.28], [3.402, 7.999, 6.186], [7.375, 8.972, 6.547], [9.209, 2.751, 2.431], [10.045, 5.125, 4.058], [1.073, 8.394, 8.013], [3.299, 2.732, 6.293], [3.351, 1.726, 8.96], [8.081, 7.934, 0.766], [9.814, 0.364, 7.347], [6.328, 3.342, 1.703], [6.434, 2.559, 9.124], [6.374, 2.939, 6.144], [9.654, 6.296, 9.214], [2.531, 6.512, 3.66], [4.842, 5.287, 6.786], [5.035, 7.513, 0.694], [4.838, 0.217, 5.592], [2.883, 9.295, 10.142], [1.445, 1.654, 3.813], [9.266, 2.572, 5.227], [4.125, 4.904, 1.954], [7.95, 7.474, 3.931], [5.676, 5.403, 4.072], [8.264, 0.097, 9.25]], "Ta": [[3.168, 9.147, 3.055]], "Y": [[2.995, 5.102, 9.278], [0.149, 2.931, 9.504]]}}, "run_times": ["a learned potential's quench at 7 K/ps in LAMMPS, 4 melts to a run, 4 runs (396 to 401 atoms): 4,804 to 4,907 s each on 4 vCPUs (Intel Xeon).", "a learned potential's quench of 6 small cells in LAMMPS (81 atoms): 263 s on 4 vCPUs (Intel Xeon).", "r²SCAN relaxation, 6 runs (78 to 81 atoms): 33 to 50 s each on 16 vCPUs (AMD EPYC, Intel Xeon).", "r²SCAN single point, 6 runs (78 to 81 atoms): 6 to 13 s each on 16 vCPUs (AMD EPYC, Intel Xeon).", "HSE06 single point, 6 runs (78 to 81 atoms): 13 to 20 s each on 16 vCPUs (AMD EPYC, Intel Xeon)."]}